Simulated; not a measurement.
{"material": "Cmm2 V₂MoO₈(010) on Cmce P(010)", "family": "junctions of semiconductors and insulators", "design": {"substrate": "P", "film": "V2MoO8", "fit": 1}, "method": "One abrupt interface between two stoichiometric slabs in vacuum, at 0 K, with the film strained to the substrate. The bulk runs that line the slabs up are on that build too, but HSE06's edges are from an earlier one, and keep the places that they have there against the middle of r²SCAN+rVV10's gap. Indices are on the axes of each space group's standard setting. Each crystal was relaxed beforehand in r²SCAN+rVV10 in VASP. The learned potential PET-MAD ranked its faces and endings, and with D3 chose the arrangement, and but for magnetic metals and some other magnets set the film's thinning and inner displacements and each slab's far face, which DFT at first holds as they are. On earlier builds of our DFT code (PAW, 480 eV, dipole correction), r²SCAN+rVV10 first relaxed up to 6 Å on each side of the interface, and the same atoms of each slab alone, for up to three pairs of endings. The reported pair is the one that then had the highest work of separation less the cost of its two cuts, which is the potential's less what the bare slabs gain in DFT. Our DFT code's own optimiser moved every atom of the film, in the joined cell and alone, and the substrate's outer layers in the joined cell. The bare substrate stayed as it was. Band edges are those of the unstrained bulk crystals in HSE06, plus any spin–orbit shift, lined up by the atoms' potentials in each slab's middle, and followed to the interface along any field there. The spin–orbit shifts of V₂MoO₈ are from r²SCAN in VASP.", "check_against_measurements": {"summary": "The valence offsets were compared with published measurements on 103 pairs, whatever face was measured, and the conduction offsets on 40, many of them derived from measured gaps. They were 0.91 and 0.93 eV off (root mean square). Half of the valence offsets were within 0.38 eV, but 19 missed by over 1 eV, and the worst by 3.9 eV. Sorted afterwards, those with a face that is said to be made neutral by a partly filled plane, or with a warning of a field, did no better than predicting no change, and those with a gap of over 6 eV were about 1.2 eV off. The work and the dipole are unchecked. About a fifth of the library was added after this comparison: most of its magnets, ordered alloys and semimetals, every crystal of over 24 atoms, and those with Pr, Nd or a noble gas.", "properties": {"valence offset": {"bar": "missed, with a mean error in a change of 0.92 eV, against a bar of 0.35 and 1.76 for predicting no change", "least_change_taken_as_resolved": "0.95 eV"}, "conduction offset": {"bar": "missed, with a mean error in a change of 0.70 eV, against a bar of 0.35 and 1.42 for predicting no change", "least_change_taken_as_resolved": "0.95 eV"}}}, "known_limit": "Our DFT code often warns that a k-mesh, which is shifted off Γ, lacks the crystal's symmetry. For 107 bulk crystals with that warning, the HSE06 gaps were within 0.1 eV of VASP's. Its effect on the slabs is untested.", "warnings": ["Nothing tests how far the two crystals would react in time, or whether this interface could be grown. Other faces, endings or oxygen contents can give very different values."], "caution": "Some of these results are doubtful; see the notes after them.", "substrate": {"formula": "P", "space_group": "Cmce", "lattice_lengths_A": [3.287, 10.659, 4.484], "face": "(010)", "cells_in_the_ending": 1, "outer_planes_before_relaxing": "P₂, P₂ at 2.1 Å", "hse06_gap_eV": 0.39, "r2scan_rvv10_gap_without_spin_orbit_coupling_eV": 0.01, "spin_orbit_coupling_included": false, "bare_ionisation_energy_eV": 4.66, "bare_electron_affinity_eV": 4.26}, "film": {"formula": "V2MoO8", "space_group": "Cmm2", "lattice_lengths_A": [3.654, 19.198, 3.999], "face": "(010)", "cells_in_the_ending": 1, "outer_planes_before_relaxing": "O, VO at 0.4 Å, O at 2.1 Å", "on_the_relaxed_bare_face": "each element's outermost atom lies at a depth of 0.0 Å for O, 1.1 Å for V and 4.6 Å for Mo", "note": "The lattice lengths are the unstrained crystal's, and the bare levels the strained film's.", "hse06_gap_eV": 1.95, "r2scan_rvv10_gap_without_spin_orbit_coupling_eV": 1.0, "spin_orbit_coupling_included": true, "bare_ionisation_energy_eV": 8.73, "bare_electron_affinity_eV": 6.79}, "fit": "5 cells of V₂MoO₈(010) on 5 of P(010), with [10-1] along [10-1], in 73.7 Å² and 265 atoms; the film is strained by +2.7% and −1.8% in the plane, and started at −0.5% along its normal", "values": {"valence_offset_eV": null, "conduction_offset_eV": null, "work_of_separation_J_per_m2": null, "shortest_distance_across_A": 1.5, "interface_dipole_eV": null, "alignment": null}, "standard_errors": {"valence_offset_eV": null, "conduction_offset_eV": null, "interface_dipole_eV": null}, "definitions": {"valence_offset_eV": "The film's valence edge less the substrate's.", "conduction_offset_eV": "The film's conduction edge less the substrate's.", "work_of_separation_J_per_m2": "The energy to part the interface into two relaxed slabs, with the film still strained.", "shortest_distance_across_A": "The shortest distance between an atom of the substrate and one of the film.", "interface_dipole_eV": "How far joining raises the film's levels against the substrate's, from where a common vacuum level puts them.", "standard_errors": "Rough allowances for a field in a slab, charge in r²SCAN's bands or a semimetal's gap on the k-mesh. They aren't statistical, and leave out the method's own error."}, "search": ["P ends, before relaxing and in one cell of its face, in P₂, P₂ at 2.1 Å", "V₂MoO₈ ends, before relaxing and in one cell of its face, in O, VO at 0.4 Å, O at 2.1 Å"], "other_endings": [], "bonding": "shortest distance across 1.50 Å (O–P, the film's atom first); contacts within 1.17 times their covalent radii and 0.7 Å of both atoms' shortest: O–P 1.4 per nm² at 1.50 Å", "structure": {"cell_A": [[3.287, 4.484, 0.0], [-9.861, 8.967, 0.0], [0.0, 0.0, 67.2]], "symbols": "P P P P P P P P P P P P P P P P P P P P P P P P P P P P P P P P P P P P P P P P P P P P P P P P P P P P P P P P P P P P P P P P P P P P P P P P P P P P P P P P P P P P P P P P P P P P P P P P P P P P O V O O Mo O O O O V O O V O O Mo O O O O V O O V O O Mo O O O O V O O V O O Mo O O O O V O O V O O Mo O O O O V O O V O O Mo O O O O V O O V O O Mo O O O O V O O V O O Mo O O O O V O O V O O Mo O O O O V O O V O O Mo O O O O V O O V O O Mo O O O O V O O V O O Mo O O O O V O O V O O Mo O O O O V O O V O O Mo O O O O V O O V O O Mo O O O O V O", "substrate_atoms": 100, "positions_from_the_learned_potential_A": [[-4.94, 10.86, 6.75], [-6.58, 9.4, 6.74], [-4.94, 11.64, 8.84], [-6.58, 13.1, 8.84], [-6.57, 10.82, 12.06], [-4.93, 9.35, 12.06], [-6.57, 11.6, 14.17], [-8.22, 8.58, 14.17], [-4.93, 10.82, 17.39], [-6.57, 9.35, 17.39], [-4.93, 11.6, 19.5], [-6.57, 13.06, 19.5], [-6.57, 10.82, 22.71], [-4.93, 9.35, 22.71], [-6.57, 11.6, 24.83], [-8.22, 8.58, 24.83], [-4.92, 10.58, 27.99], [-6.56, 9.11, 28.0], [-4.92, 11.36, 30.09], [-6.56, 12.84, 30.1], [-1.65, 6.38, 6.75], [-3.3, 4.92, 6.74], [-1.65, 7.16, 8.84], [-3.3, 8.62, 8.84], [-3.29, 6.34, 12.06], [-1.64, 4.87, 12.06], [-3.29, 7.11, 14.17], [-1.64, 8.58, 14.17], [-1.64, 6.34, 17.39], [-3.29, 4.87, 17.39], [-1.64, 7.11, 19.5], [-3.29, 8.58, 19.5], [-3.29, 6.34, 22.71], [-1.64, 4.87, 22.71], [-3.29, 7.11, 24.83], [-1.64, 8.58, 24.83], [-1.64, 6.13, 28.1], [-3.26, 4.63, 28.06], [-1.67, 6.92, 30.2], [-3.3, 8.4, 30.1], [-4.94, 6.38, 6.75], [-3.3, 9.4, 6.74], [-4.94, 7.16, 8.84], [-6.58, 8.62, 8.84], [-6.57, 6.34, 12.06], [-4.93, 4.87, 12.06], [-6.57, 7.11, 14.17], [-4.93, 8.58, 14.17], [-4.93, 6.34, 17.39], [-3.29, 9.35, 17.39], [-4.93, 7.11, 19.5], [-6.57, 8.58, 19.5], [-6.57, 6.34, 22.71], [-4.93, 4.87, 22.71], [-6.57, 7.11, 24.83], [-4.93, 8.58, 24.83], [-4.91, 6.1, 27.99], [-3.27, 9.12, 28.0], [-4.92, 6.88, 30.07], [-6.56, 8.33, 30.1], [-8.23, 10.86, 6.75], [-0.01, 0.44, 6.74], [1.64, 2.67, 8.84], [-0.01, 4.14, 8.84], [0.0, 1.85, 12.06], [-8.22, 9.35, 12.06], [-0.0, 2.63, 14.17], [1.64, 4.1, 14.17], [-8.22, 10.82, 17.39], [-0.0, 0.39, 17.39], [1.64, 2.63, 19.5], [0.0, 4.1, 19.5], [0.0, 1.85, 22.71], [-8.22, 9.35, 22.71], [-0.0, 2.63, 24.83], [1.64, 4.1, 24.83], [-8.2, 10.59, 27.99], [0.0, 0.16, 28.01], [-8.14, 11.3, 30.1], [0.03, 3.74, 30.08], [-1.65, 1.89, 6.75], [-0.01, 4.92, 6.74], [-1.65, 2.67, 8.84], [-3.3, 4.14, 8.84], [-0.0, 6.34, 12.06], [1.64, 4.87, 12.06], [-0.0, 7.11, 14.17], [-1.64, 4.1, 14.17], [-1.64, 1.85, 17.39], [-0.0, 4.87, 17.39], [-1.64, 2.63, 19.5], [-3.29, 4.1, 19.5], [-0.0, 6.34, 22.71], [1.64, 4.87, 22.71], [-0.0, 7.11, 24.83], [-1.64, 4.1, 24.83], [-1.63, 1.65, 28.08], [0.0, 4.68, 28.06], [-1.67, 2.36, 30.2], [-3.29, 3.88, 30.17], [-4.33, 5.53, 60.46], [-4.31, 7.22, 60.05], [-2.78, 7.65, 60.27], [-3.86, 3.65, 58.32], [-3.58, 3.88, 56.45], [-2.57, 7.78, 56.45], [-4.3, 5.5, 56.45], [-4.52, 7.24, 54.59], [-2.6, 7.76, 52.88], [-3.45, 3.68, 52.87], [-4.13, 5.47, 52.47], [-3.8, 3.68, 50.9], [-3.78, 5.47, 50.49], [-2.93, 9.56, 50.47], [-4.19, 5.44, 48.77], [-3.84, 5.41, 46.9], [-2.86, 9.46, 46.9], [-3.9, 3.61, 46.91], [-4.19, 5.44, 45.04], [-2.92, 9.55, 43.33], [-3.78, 5.47, 43.32], [-3.8, 3.68, 42.92], [-4.13, 5.47, 41.34], [-4.11, 7.27, 40.93], [-2.6, 7.76, 40.92], [-3.86, 3.65, 39.22], [-3.62, 3.86, 37.4], [-2.58, 7.45, 37.26], [-4.57, 5.41, 37.22], [-4.65, 7.29, 35.36], [-3.69, 7.36, 32.81], [-3.31, 3.66, 33.77], [-4.27, 4.82, 33.24], [-4.99, 9.12, 60.46], [-4.97, 10.8, 60.05], [-6.73, 6.75, 60.27], [-4.52, 7.24, 58.32], [-4.24, 7.47, 56.45], [-6.52, 6.89, 56.45], [-4.96, 9.09, 56.45], [-5.17, 10.82, 54.59], [-6.54, 6.86, 52.88], [-4.11, 7.26, 52.87], [-4.78, 9.06, 52.47], [-4.46, 7.27, 50.9], [-4.44, 9.06, 50.49], [-6.87, 8.66, 50.47], [-4.85, 9.03, 48.77], [-4.5, 8.99, 46.9], [-6.81, 8.56, 46.9], [-4.56, 7.2, 46.91], [-4.84, 9.03, 45.04], [-6.87, 8.65, 43.33], [-4.44, 9.06, 43.32], [-4.46, 7.27, 42.92], [-4.79, 9.06, 41.34], [-4.77, 10.85, 40.93], [-6.54, 6.87, 40.92], [-4.52, 7.23, 39.22], [-4.28, 7.32, 37.36], [-6.5, 7.06, 37.5], [-4.74, 9.11, 37.26], [-4.73, 10.99, 35.38], [-6.5, 6.59, 33.13], [-5.0, 7.5, 33.71], [-5.45, 9.25, 33.46], [0.27, 2.84, 60.46], [0.29, 4.53, 60.05], [1.82, 4.96, 60.27], [-9.12, 9.93, 58.32], [-8.84, 10.16, 56.45], [2.03, 5.09, 56.45], [0.3, 2.81, 56.45], [0.09, 4.55, 54.59], [2.01, 5.07, 52.88], [-8.71, 9.95, 52.87], [0.47, 2.78, 52.47], [-9.06, 9.96, 50.9], [0.82, 2.78, 50.49], [-1.61, 2.38, 50.47], [0.41, 2.75, 48.77], [0.76, 2.72, 46.9], [-1.55, 2.29, 46.9], [-9.16, 9.89, 46.91], [0.41, 2.75, 45.04], [-1.61, 2.37, 43.33], [0.82, 2.78, 43.32], [-9.06, 9.96, 42.92], [0.47, 2.78, 41.34], [0.49, 4.58, 40.93], [2.0, 5.07, 40.92], [-9.12, 9.92, 39.22], [-8.9, 10.01, 37.33], [1.97, 4.86, 37.24], [0.21, 2.73, 37.19], [-0.26, 4.8, 35.34], [1.55, 4.51, 33.55], [0.02, 0.3, 33.77], [0.07, 4.63, 31.29], [-8.93, 8.22, 60.46], [-8.91, 9.91, 60.05], [-7.38, 10.34, 60.27], [-5.18, 10.83, 58.32], [-4.89, 11.06, 56.45], [-7.17, 10.47, 56.45], [-8.9, 8.2, 56.45], [-9.12, 9.93, 54.59], [-7.2, 10.45, 52.88], [-4.77, 10.85, 52.87], [-8.73, 8.16, 52.47], [-5.12, 10.85, 50.9], [-8.38, 8.16, 50.49], [2.33, 3.28, 50.47], [-8.79, 8.13, 48.77], [-8.44, 8.1, 46.9], [-7.47, 12.15, 46.9], [-5.22, 10.79, 46.91], [-8.79, 8.13, 45.04], [2.34, 3.27, 43.33], [-8.38, 8.16, 43.32], [-5.11, 10.86, 42.92], [-8.73, 8.16, 41.34], [-8.71, 9.96, 40.93], [-7.2, 10.45, 40.92], [-5.18, 10.82, 39.22], [-4.82, 10.99, 37.44], [-7.24, 10.3, 37.18], [-5.7, 12.58, 37.3], [0.53, 0.76, 35.33], [0.48, 1.45, 32.77], [-4.81, 10.85, 33.75], [-5.81, 12.17, 33.22], [-0.39, 6.42, 60.46], [-3.65, 3.63, 60.05], [-2.12, 4.06, 60.27], [0.08, 4.55, 58.32], [0.37, 4.78, 56.45], [-1.91, 4.2, 56.45], [-0.36, 6.4, 56.45], [-3.86, 3.65, 54.59], [-1.94, 4.17, 52.88], [0.49, 4.57, 52.87], [-0.18, 6.37, 52.47], [0.14, 4.58, 50.9], [0.16, 6.37, 50.49], [-2.27, 5.97, 50.47], [-0.24, 6.34, 48.77], [0.11, 6.3, 46.9], [-2.21, 5.87, 46.9], [0.04, 4.51, 46.91], [-0.24, 6.34, 45.04], [-2.27, 5.96, 43.33], [0.16, 6.37, 43.32], [0.15, 4.58, 42.92], [-0.19, 6.37, 41.34], [-3.45, 3.68, 40.93], [-1.94, 4.18, 40.92], [0.08, 4.54, 39.22], [0.3, 4.68, 37.4], [-2.04, 4.44, 37.49], [-0.16, 6.44, 37.37], [-3.46, 3.63, 35.44], [-1.59, 3.87, 33.29], [-0.18, 4.85, 33.69], [-0.53, 6.49, 33.24]], "relaxed_positions_A": [[-4.94, 10.86, 6.75], [-6.58, 9.4, 6.74], [-4.94, 11.64, 8.84], [-6.58, 13.1, 8.84], [-6.57, 10.82, 12.06], [-4.93, 9.35, 12.06], [-6.57, 11.6, 14.17], [-8.22, 8.58, 14.17], [-4.93, 10.82, 17.39], [-6.57, 9.35, 17.39], [-4.93, 11.6, 19.5], [-6.57, 13.06, 19.5], [-6.57, 10.82, 22.71], [-4.93, 9.35, 22.71], [-6.57, 11.6, 24.83], [-8.22, 8.58, 24.83], [-4.92, 10.75, 28.02], [-6.56, 9.27, 28.02], [-4.92, 11.52, 30.13], [-6.56, 12.99, 30.11], [-1.65, 6.38, 6.75], [-3.3, 4.92, 6.74], [-1.65, 7.16, 8.84], [-3.3, 8.62, 8.84], [-3.29, 6.34, 12.06], [-1.64, 4.87, 12.06], [-3.29, 7.11, 14.17], [-1.64, 8.58, 14.17], [-1.64, 6.34, 17.39], [-3.29, 4.87, 17.39], [-1.64, 7.11, 19.5], [-3.29, 8.58, 19.5], [-3.29, 6.34, 22.71], [-1.64, 4.87, 22.71], [-3.29, 7.11, 24.83], [-1.64, 8.58, 24.83], [-1.65, 6.28, 28.12], [-3.27, 4.79, 28.03], [-1.67, 7.08, 30.23], [-3.3, 8.56, 30.14], [-4.94, 6.38, 6.75], [-3.3, 9.4, 6.74], [-4.94, 7.16, 8.84], [-6.58, 8.62, 8.84], [-6.57, 6.34, 12.06], [-4.93, 4.87, 12.06], [-6.57, 7.11, 14.17], [-4.93, 8.58, 14.17], [-4.93, 6.34, 17.39], [-3.29, 9.35, 17.39], [-4.93, 7.11, 19.5], [-6.57, 8.58, 19.5], [-6.57, 6.34, 22.71], [-4.93, 4.87, 22.71], [-6.57, 7.11, 24.83], [-4.93, 8.58, 24.83], [-4.91, 6.27, 28.01], [-3.27, 9.28, 28.02], [-4.91, 7.03, 30.12], [-6.55, 8.5, 30.12], [-8.23, 10.86, 6.75], [-0.01, 0.44, 6.74], [1.64, 2.67, 8.84], [-0.01, 4.14, 8.84], [0.0, 1.85, 12.06], [-8.22, 9.35, 12.06], [-0.0, 2.63, 14.17], [1.64, 4.1, 14.17], [-8.22, 10.82, 17.39], [-0.0, 0.39, 17.39], [1.64, 2.63, 19.5], [0.0, 4.1, 19.5], [0.0, 1.85, 22.71], [-8.22, 9.35, 22.71], [-0.0, 2.63, 24.83], [1.64, 4.1, 24.83], [-8.22, 10.74, 28.04], [-0.0, 0.3, 28.01], [-8.14, 11.44, 30.17], [0.01, 3.89, 30.13], [-1.65, 1.89, 6.75], [-0.01, 4.92, 6.74], [-1.65, 2.67, 8.84], [-3.3, 4.14, 8.84], [0.0, 6.34, 12.06], [1.64, 4.87, 12.06], [0.0, 7.11, 14.17], [-1.64, 4.1, 14.17], [-1.64, 1.85, 17.39], [0.0, 4.87, 17.39], [-1.64, 2.63, 19.5], [-3.29, 4.1, 19.5], [0.0, 6.34, 22.71], [1.64, 4.87, 22.71], [0.0, 7.11, 24.83], [-1.64, 4.1, 24.83], [-1.63, 1.78, 28.09], [-0.0, 4.81, 28.09], [-1.7, 2.5, 30.22], [-3.29, 4.04, 30.15], [-4.43, 7.52, 61.16], [-4.68, 8.55, 60.02], [-2.97, 8.96, 59.58], [-3.67, 4.32, 58.28], [-3.67, 4.5, 56.4], [-2.62, 8.03, 56.73], [-4.63, 5.99, 56.42], [-4.38, 7.67, 54.56], [-2.57, 8.07, 52.75], [-3.58, 4.14, 52.87], [-4.17, 5.89, 52.44], [-3.83, 4.1, 50.86], [-3.84, 5.97, 50.48], [-2.95, 9.81, 50.45], [-4.23, 5.85, 48.74], [-3.88, 5.71, 46.9], [-2.91, 10.0, 46.88], [-4.19, 3.93, 46.86], [-4.21, 5.86, 45.02], [-2.96, 9.83, 43.35], [-3.86, 5.95, 43.31], [-3.86, 4.09, 42.88], [-4.22, 5.92, 41.3], [-4.18, 7.75, 40.99], [-2.63, 8.06, 41.01], [-4.09, 4.17, 39.22], [-3.72, 4.17, 37.41], [-2.67, 8.16, 37.14], [-4.37, 5.94, 37.24], [-4.84, 7.74, 35.39], [-3.69, 7.59, 32.98], [-3.45, 3.89, 33.75], [-4.42, 4.85, 32.95], [-5.0, 10.21, 60.71], [-4.8, 11.69, 59.79], [-6.71, 8.08, 60.07], [-4.88, 7.88, 58.25], [-4.31, 7.98, 56.53], [-6.6, 7.73, 56.07], [-4.67, 9.69, 56.19], [-5.42, 11.48, 54.51], [-6.59, 7.15, 52.94], [-4.12, 7.74, 52.87], [-4.83, 9.48, 52.48], [-4.54, 7.67, 50.86], [-4.5, 9.51, 50.47], [-6.89, 9.01, 50.45], [-4.89, 9.46, 48.74], [-4.5, 9.4, 46.9], [-6.84, 8.82, 46.89], [-4.29, 7.63, 46.88], [-4.92, 9.43, 45.03], [-6.93, 9.02, 43.3], [-4.51, 9.53, 43.34], [-4.54, 7.68, 42.92], [-4.86, 9.48, 41.35], [-4.85, 11.34, 41.03], [-6.6, 7.18, 40.85], [-4.46, 7.79, 39.17], [-4.33, 7.79, 37.36], [-6.6, 7.36, 37.6], [-5.01, 9.56, 37.18], [-4.72, 11.43, 35.36], [-6.46, 7.05, 33.11], [-5.03, 7.98, 33.73], [-5.38, 9.72, 33.35], [-0.64, 4.11, 60.7], [-0.11, 5.32, 59.85], [1.58, 5.69, 60.22], [-9.3, 10.63, 58.36], [-8.92, 10.63, 56.48], [1.97, 5.5, 56.45], [0.27, 3.27, 56.23], [0.02, 5.11, 54.53], [2.0, 5.38, 52.85], [-8.79, 10.42, 52.88], [0.43, 3.19, 52.49], [-9.14, 10.38, 50.86], [0.74, 3.26, 50.47], [-1.63, 2.69, 50.46], [0.34, 3.2, 48.74], [0.68, 3.05, 46.88], [-1.64, 2.87, 46.87], [-9.36, 10.22, 46.89], [0.33, 3.15, 45.0], [-1.67, 2.67, 43.28], [0.71, 3.24, 43.29], [-9.18, 10.35, 42.85], [0.37, 3.16, 41.26], [0.42, 5.05, 40.96], [1.98, 5.35, 40.89], [-9.22, 10.33, 39.07], [-9.07, 10.38, 37.24], [1.8, 5.41, 37.17], [0.2, 3.14, 37.11], [-0.41, 5.13, 35.39], [1.43, 4.61, 33.63], [-0.14, 0.6, 33.73], [0.03, 4.81, 31.32], [-9.47, 8.25, 59.95], [-9.83, 10.0, 59.92], [-8.98, 10.69, 61.04], [-4.78, 11.16, 58.18], [-4.9, 11.64, 56.25], [-7.23, 10.84, 56.56], [-9.06, 8.64, 56.71], [-9.09, 10.23, 54.61], [-7.24, 10.72, 52.82], [-4.85, 11.31, 52.78], [-8.8, 8.58, 52.39], [-5.12, 11.27, 50.87], [-8.44, 8.69, 50.47], [2.3, 3.55, 50.44], [-8.84, 8.55, 48.75], [-8.5, 8.47, 46.9], [-7.51, 12.28, 46.87], [-5.3, 11.17, 46.85], [-8.86, 8.59, 45.01], [2.27, 3.52, 43.3], [-8.48, 8.68, 43.31], [-5.14, 11.28, 42.93], [-8.84, 8.54, 41.3], [-8.87, 10.43, 40.89], [-7.32, 10.7, 40.87], [-5.36, 11.2, 39.26], [-4.95, 11.37, 37.52], [-7.4, 10.61, 37.05], [-5.89, 12.89, 37.22], [0.37, 1.12, 35.26], [0.13, 1.8, 32.72], [-4.78, 11.3, 33.74], [-5.79, 12.59, 33.15], [-1.17, 6.71, 60.09], [-4.59, 3.96, 59.76], [-3.91, 4.74, 60.94], [-0.16, 4.85, 58.15], [0.28, 5.31, 56.37], [-2.06, 4.99, 56.22], [-0.2, 7.0, 56.48], [-4.05, 4.09, 54.58], [-2.02, 4.43, 52.95], [0.45, 5.05, 52.82], [-0.24, 6.77, 52.42], [0.1, 4.98, 50.88], [0.1, 6.87, 50.48], [-2.29, 6.29, 50.45], [-0.28, 6.75, 48.74], [0.06, 6.73, 46.89], [-2.19, 5.86, 46.9], [0.29, 4.96, 46.84], [-0.3, 6.76, 44.99], [-2.3, 6.27, 43.28], [0.06, 6.84, 43.29], [0.07, 4.97, 42.87], [-0.26, 6.77, 41.24], [-3.57, 4.16, 40.94], [-2.02, 4.47, 40.82], [0.06, 4.88, 39.19], [0.15, 5.05, 37.38], [-2.04, 4.48, 37.48], [-0.51, 6.78, 37.44], [-3.75, 4.02, 35.42], [-1.71, 4.12, 33.32], [-0.28, 5.05, 33.74], [-0.53, 6.68, 33.25]], "largest_force_eV_per_A": 0.023}, "notes_on_the_results": {"warnings": ["r²SCAN all but closes P's gap, so its edges are less sure.", "The joined cell has rearranged, moving an atom of O in V₂MoO₈ by 2.6 Å, and another search could end elsewhere.", "The crystals have begun to react or mix, and the values include that. These atoms have lost at least half of their shortest bonds to their own crystal, and are bonded to the other: 1 O of V₂MoO₈ (from V to P).", "Alone, the slab of V₂MoO₈ has rearranged, moving an atom of O by 1.9 Å, much as in the joined cell. Its bare levels are that slab's, and the work is measured against it.", "In the joined cell, through much of the slab of V₂MoO₈, some distances between neighbours have changed by about 0.4 Å beyond any strain, so it may no longer have the structure that is named.", "The film is thin, and has vacuum above it, so one under an electrode could keep more polarisation. Where the cell is wide enough, it may have lost its field by splitting into columns that are polarised in opposite directions, in a pattern that depends on the cell and can differ between the joined cell and the film alone. The comparison with measurements had nearly rigid films, and doesn't test a freed one.", "In r²SCAN+rVV10 the joined cell has next to no gap, so charge may have passed between the crystals, which can keep the film polarised there. Its structure and bonding are less sure for that."], "why_null": "Values of valence_offset_eV, conduction_offset_eV, work_of_separation_J_per_m2, interface_dipole_eV and alignment that aren't known to be sound are left out."}, "run_times": ["structure search with the learned potential PET-MAD and D3 (265 atoms): 826 s on 16 vCPUs (Intel Xeon).", "r²SCAN+rVV10 potentials and edges of a bulk crystal in our DFT code, 2 runs (4 to 11 atoms): 6 to 14 s each on 16 vCPUs (AMD EPYC, Intel Xeon).", "HSE06 band edges of a bulk crystal in our DFT code, 2 runs (4 to 11 atoms): 7 to 19 s each on 16 vCPUs (AMD EPYC, Intel Xeon).", "r²SCAN+rVV10 relaxation of a slab in our DFT code, 4 runs (100 to 265 atoms): 176 to 3,782 s each on 16 vCPUs (Intel Xeon).", "r²SCAN+rVV10 single point of a slab in our DFT code, 3 runs (100 to 265 atoms): 47 to 686 s each on 16 vCPUs (Intel Xeon).", "r²SCAN+rVV10 single point of a slab in our DFT code, 2 runs (265 atoms): 158 to 270 s each on 32 vCPUs (AMD EPYC).", "r²SCAN+rVV10 single point of a slab in our DFT code (100 atoms): 64 s on 8 vCPUs (AMD EPYC).", "r²SCAN+rVV10 single point of a slab in our DFT code, 2 runs (165 atoms): 69 to 146 s each on 16 vCPUs (AMD EPYC, Intel Xeon).", "potentials and band edges of a bulk crystal in our DFT code, in r²SCAN+rVV10, 2 runs (4 to 11 atoms): 7 to 11 s each on 16 vCPUs (Intel Xeon).", "r²SCAN+rVV10 relaxation of a slab in our DFT code, by its own optimiser, 2 runs (165 to 265 atoms): 885 to 1,571 s each on 32 vCPUs (AMD EPYC, Intel Xeon).", "HSE06 band edges of P, at listed points and over the zone, in our DFT code (4 atoms): 12 s on 16 vCPUs (AMD EPYC).", "HSE06 band edges of V₂MoO₈, at listed points and over the zone, in our DFT code (11 atoms): 15 s on 16 vCPUs (AMD EPYC)."]}